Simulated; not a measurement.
{"formula": "La4SiO8", "space_group": "Pnma", "property": "phonon spectrum", "method": {"name": "harmonic phonons by finite displacements in r²SCAN", "program": "The DFT code for the forces and phonopy 4.13 for the interpolation, with our own scripts for the force constants and sums", "known_error": "In our tests of r²SCAN on insulators without moments, the highest optical frequency at Γ, without any longitudinal shift, was typically 1.3% from the measured one (91 crystals) and the entropy at 298 K 1.2% (62), with nine in ten within about 6 and 4%, but one soft polar mode was 30% too low."}, "notes": ["The force constants are from frozen waves at 8 distinct wavevectors, on a superlattice that is at least 11 Å across.", "The LO–TO splitting is from Born charges and ε∞ found by perturbation theory with r²SCAN.", "The optical frequencies at Γ are without the shift of the longitudinal modes.", "The sums over the modes are given whether or not the crystal survives to each temperature, and leave out anharmonicity and thermal expansion.", "An instability between the calculated wavevectors could be missed, as could a weak one to a uniform strain.", "The Debye temperature is that of a Debye spectrum with the same mean frequency, and can lie far from the usual one, which rests on the sound waves.", "The dispersion's lines are in the reciprocal axes of the conventional cell, and run from Γ up to the wave that doubles the primitive cell. A point with * is interpolated, which is least sure for the lowest branches, and can make a real mode imaginary. At ζ = 0 the longitudinal modes have their shift for that direction. Only the lowest and the highest modes are listed, and … stands for the rest.", "Wavevectors q are in the reciprocal axes of the conventional cell.", "The remaining notes are on the crystal's structure and ground state.", "The gap in r²SCAN is typically 20 to 30% too narrow, by our tests."], "values": {"has_imaginary_modes": false, "highest_frequency_cm-1": 904, "optical_frequencies_at_gamma_cm-1": [42, 43, 55, 58, 60, 69, 71, 82, 82, 86, 91, 94, 100, 105, 108, 113, 113, 114, 114, 115, 118, 120, 122, 124, 125, 125, 128, 128, 129, 129, 129, 137, 138, 142, 146, 146, 146, 151, 153, 162, 165, 169, 174, 176, 178, 180, 183, 183, 184, 187, 187, 189, 190, 193, 195, 197, 199, 202, 211, 213, 215, 217, 218, 219, 220, 222, 223, 230, 239, 265, 266, 270, 271, 273, 273, 274, 277, 278, 278, 286, 286, 289, 291, 291, 292, 311, 312, 312, 313, 326, 332, 334, 343, 355, 358, 359, 360, 361, 363, 366, 374, 381, 386, 388, 390, 394, 398, 401, 401, 406, 418, 425, 455, 459, 463, 468, 476, 477, 488, 490, 491, 493, 504, 507, 514, 516, 522, 523, 530, 533, 534, 535, 542, 550, 552, 562, 562, 801, 801, 802, 803, 820, 830, 833, 835, 843, 843, 870, 870, 871, 871, 881, 903], "highest_longitudinal_frequency_at_gamma_cm-1": 904, "frequencies_at_zone_boundary_cm-1": {"q = (1/2, 0, 0)": [24, 24, 25, 25, 43, 43, 61, 61, 71, 71, 75, 75, 94, 94, 98, 98, 106, 106, 112, 112, 115, 115, 119, 119, 120, 120, 121, 121, 128, 128, 128, 128, 135, 135, 136, 136, 144, 144, 148, 148, 157, 157, 165, 165, 175, 175, 181, 181, 182, 182, 186, 186, 188, 188, 190, 190, 192, 192, 197, 197, 211, 211, 217, 217, 218, 218, 221, 221, 221, 221, 241, 241, 266, 266, 271, 271, 274, 274, 275, 275, 278, 278, 289, 289, 290, 290, 292, 292, 312, 312, 312, 312, 333, 333, 341, 341, 355, 355, 360, 360, 366, 366, 374, 374, 377, 377, 388, 388, 398, 398, 401, 401, 422, 422, 456, 456, 466, 466, 476, 476, 490, 490, 491, 491, 505, 505, 515, 515, 519, 519, 533, 533, 534, 534, 544, 544, 551, 551, 562, 562, 801, 801, 803, 803, 831, 831, 836, 836, 843, 843, 870, 870, 871, 871, 903, 903], "q = (0, 1/2, 0)": [51, 51, 53, 53, 58, 58, 63, 63, 83, 83, 93, 93, 96, 96, 100, 100, 104, 104, 114, 114, 116, 116, 118, 118, 120, 120, 125, 125, 129, 129, 132, 132, 137, 137, 138, 138, 146, 146, 147, 147, 158, 158, 161, 161, 168, 168, 175, 175, 183, 183, 189, 189, 191, 191, 192, 192, 195, 195, 199, 199, 203, 203, 209, 209, 212, 212, 217, 217, 231, 231, 234, 234, 264, 264, 268, 268, 274, 274, 275, 275, 284, 284, 284, 284, 302, 302, 302, 302, 315, 315, 316, 316, 341, 341, 346, 346, 348, 348, 356, 356, 371, 371, 372, 372, 376, 376, 380, 380, 399, 399, 404, 404, 437, 437, 438, 438, 470, 470, 482, 482, 486, 486, 488, 488, 508, 508, 509, 509, 522, 522, 522, 522, 532, 532, 540, 540, 552, 552, 555, 555, 801, 801, 801, 801, 822, 822, 824, 824, 868, 868, 871, 871, 886, 886, 892, 892], "q = (1/2, 1/2, 0)": [52, 52, 52, 52, 60, 60, 60, 60, 91, 91, 91, 91, 97, 97, 97, 97, 108, 108, 108, 108, 113, 113, 113, 113, 127, 127, 127, 127, 134, 134, 134, 134, 135, 135, 135, 135, 144, 144, 144, 144, 160, 160, 160, 160, 176, 176, 176, 176, 183, 183, 183, 183, 190, 190, 190, 190, 197, 197, 197, 197, 208, 208, 208, 208, 214, 214, 214, 214, 232, 232, 232, 232, 266, 266, 266, 266, 274, 274, 274, 274, 284, 284, 284, 284, 302, 302, 302, 302, 316, 316, 316, 316, 343, 343, 343, 343, 352, 352, 352, 352, 372, 372, 372, 372, 377, 377, 377, 377, 401, 401, 401, 401, 438, 438, 438, 438, 477, 477, 477, 477, 487, 487, 487, 487, 508, 508, 508, 508, 523, 523, 523, 523, 535, 535, 535, 535, 554, 554, 554, 554, 801, 801, 801, 801, 823, 823, 823, 823, 870, 870, 870, 870, 890, 890, 890, 890], "q = (0, 0, 1/2)": [62, 62, 69, 69, 72, 72, 73, 73, 77, 77, 88, 88, 94, 94, 95, 95, 97, 97, 99, 99, 104, 104, 108, 108, 119, 119, 123, 123, 125, 125, 127, 127, 135, 135, 142, 142, 146, 146, 151, 151, 175, 175, 177, 177, 179, 179, 181, 181, 185, 185, 188, 188, 190, 190, 192, 192, 199, 199, 200, 200, 202, 202, 203, 203, 207, 207, 213, 213, 219, 219, 222, 222, 253, 253, 273, 273, 294, 294, 306, 306, 306, 306, 313, 313, 314, 314, 327, 327, 335, 335, 337, 337, 346, 346, 353, 353, 363, 363, 364, 364, 369, 369, 371, 371, 386, 386, 392, 392, 394, 394, 396, 396, 457, 457, 460, 460, 470, 470, 476, 476, 482, 482, 483, 483, 493, 493, 493, 493, 506, 506, 506, 506, 522, 522, 528, 528, 541, 541, 550, 550, 799, 799, 799, 799, 832, 832, 833, 833, 856, 856, 856, 856, 892, 892, 900, 900], "q = (1/2, 0, 1/2)": [62, 62, 70, 70, 71, 71, 72, 72, 76, 76, 90, 90, 93, 93, 96, 96, 96, 96, 99, 99, 109, 109, 109, 109, 114, 114, 119, 119, 122, 122, 131, 131, 134, 134, 142, 142, 147, 147, 151, 151, 176, 176, 177, 177, 177, 177, 180, 180, 186, 186, 190, 190, 190, 190, 191, 191, 200, 200, 200, 200, 202, 202, 203, 203, 206, 206, 214, 214, 218, 218, 223, 223, 253, 253, 273, 273, 296, 296, 305, 305, 306, 306, 311, 311, 313, 313, 329, 329, 334, 334, 342, 342, 345, 345, 346, 346, 363, 363, 363, 363, 372, 372, 372, 372, 391, 391, 391, 391, 392, 392, 394, 394, 458, 458, 458, 458, 473, 473, 476, 476, 480, 480, 483, 483, 493, 493, 494, 494, 505, 505, 506, 506, 524, 524, 526, 526, 541, 541, 550, 550, 799, 799, 799, 799, 832, 832, 833, 833, 856, 856, 856, 856, 892, 892, 900, 900], "q = (0, 1/2, 1/2)": [68, 68, 70, 70, 84, 84, 84, 84, 89, 89, 91, 91, 98, 98, 101, 101, 101, 101, 101, 101, 106, 106, 108, 108, 118, 118, 128, 128, 132, 132, 138, 138, 143, 143, 143, 143, 162, 162, 165, 165, 167, 167, 170, 170, 171, 171, 176, 176, 180, 180, 181, 181, 184, 184, 185, 185, 195, 195, 199, 199, 204, 204, 210, 210, 214, 214, 219, 219, 227, 227, 231, 231, 281, 281, 286, 286, 294, 294, 294, 294, 298, 298, 301, 301, 313, 313, 321, 321, 331, 331, 332, 332, 337, 337, 353, 353, 367, 367, 370, 370, 381, 381, 384, 384, 385, 385, 387, 387, 393, 393, 396, 396, 454, 454, 458, 458, 464, 464, 478, 478, 480, 480, 483, 483, 493, 493, 496, 496, 516, 516, 516, 516, 522, 522, 523, 523, 529, 529, 530, 530, 799, 799, 799, 799, 829, 829, 830, 830, 858, 858, 858, 858, 899, 899, 900, 900], "q = (1/2, 1/2, 1/2)": [70, 70, 70, 70, 83, 83, 83, 83, 89, 89, 89, 89, 97, 97, 97, 97, 103, 103, 103, 103, 112, 112, 112, 112, 121, 121, 121, 121, 134, 134, 134, 134, 143, 143, 143, 143, 163, 163, 163, 163, 170, 170, 170, 170, 173, 173, 173, 173, 180, 180, 180, 180, 186, 186, 186, 186, 195, 195, 195, 195, 208, 208, 208, 208, 216, 216, 216, 216, 229, 229, 229, 229, 284, 284, 284, 284, 293, 293, 293, 293, 300, 300, 300, 300, 315, 315, 315, 315, 332, 332, 332, 332, 345, 345, 345, 345, 369, 369, 369, 369, 382, 382, 382, 382, 386, 386, 386, 386, 394, 394, 394, 394, 455, 455, 455, 455, 471, 471, 471, 471, 482, 482, 482, 482, 495, 495, 495, 495, 516, 516, 516, 516, 523, 523, 523, 523, 529, 529, 529, 529, 799, 799, 799, 799, 829, 829, 829, 829, 858, 858, 858, 858, 900, 900, 900, 900]}, "dispersion_cm-1": {"(ζ, 0, 0)": {"ζ = 0": [0, 0, 0, 42, 43, 55, 58, 60, 69, 71, 81, 82, 86, 91, 94, 100, 105, "…", 870, 871, 871, 903, 904], "ζ = 1/4*": [12, 13, 22, 36, 36, 58, 61, 61, 65, 66, 79, 82, 88, 91, 98, "…", 870, 871, 871, 903, 903], "ζ = 1/2": [24, 24, 25, 25, 43, 43, 61, 61, 71, 71, 75, 75, 93, 93, 98, 98, 106, 106, 112, 112, 115, 115, 119, 119, 120, 120, 121, 121, 128, 128, 128, 128, "…", 836, 836, 843, 843, 870, 870, 871, 871, 903, 903]}, "(0, ζ, 0)": {"ζ = 0": [0, 0, 0, 42, 43, 55, 58, 60, 69, 71, 81, 82, 86, 91, 94, 100, 105, "…", 871, 871, 881, 891, 903], "ζ = 1/4*": [29, 30, 49, 51, 52, 58, 63, 66, 68, 78, 89, 90, 91, 100, 100, "…", 876, 876, 885, 890, 893], "ζ = 1/2": [51, 51, 53, 53, 58, 58, 63, 63, 83, 83, 93, 93, 96, 96, 100, 100, 104, 104, 114, 114, 116, 116, 118, 118, 120, 120, 125, 125, 129, 129, "…", 824, 824, 868, 868, 871, 871, 886, 886, 892, 892]}, "(0, 0, ζ)": {"ζ = 0": [0, 0, 0, 42, 43, 55, 58, 60, 69, 72, 81, 82, 86, 91, 94, 104, 105, "…", 871, 871, 881, 901, 903], "ζ = 1/4*": [37, 40, 51, 51, 65, 65, 69, 75, 75, 83, 85, 90, 94, 95, 99, "…", 866, 883, 887, 899, 901], "ζ = 1/2": [62, 62, 69, 69, 72, 72, 73, 73, 77, 77, 88, 88, 94, 94, 95, 95, 97, 97, 99, 99, 104, 104, 108, 108, 119, 119, 123, 123, 125, 125, "…", 833, 833, 856, 856, 856, 856, 892, 892, 900, 900]}}, "density_of_states": {"bin_width_cm-1": 50, "percent_of_modes": [1, 9, 14, 14, 8, 7, 8, 9, 3, 7, 8, 1, 0, 0, 0, 1, 4, 5, 0]}, "mean_frequency_cm-1": 329, "mean_frequency_by_element_cm-1": {"La": 141, "Si": 563, "O": 394}, "debye_temperature_of_the_mean_frequency_K": 632, "widest_gap_cm-1": 236, "branch_groups": [{"branches": 72, "range_cm-1": [0, 244], "kinetic_energy_percent": {"La": 64, "O": 31}}, {"branches": 68, "range_cm-1": [253, 563], "kinetic_energy_percent": {"O": 93}}, {"branches": 4, "range_cm-1": [799, 803], "kinetic_energy_percent": {"O": 97}}, {"branches": 12, "range_cm-1": [820, 904], "kinetic_energy_percent": {"O": 55, "Si": 45}}], "zero_point_energy_meV_per_atom": 61.3, "vibrational_free_energy_meV_per_atom": {"50 K": 61, "100 K": 59, "200 K": 48, "298 K": 28, "600 K": -68, "1000 K": -251}, "vibrational_entropy_J_per_K_mol_atoms": {"50 K": 1.8, "100 K": 6.3, "200 K": 15.2, "298 K": 22.5, "600 K": 37.7, "1000 K": 49.9}, "isochoric_heat_capacity_J_per_K_mol_atoms": {"50 K": 3.9, "100 K": 9.5, "200 K": 16.4, "298 K": 19.7, "600 K": 23.3, "1000 K": 24.3}, "isochoric_specific_heat_at_298_K_J_per_g_K": 0.36, "mean_on_site_force_constant_N_per_m": {"La": 208, "Si": 671, "O": 183}, "rms_displacement_along_one_axis_at_298_K_Å": {"La": 0.073, "Si": 0.072, "O": 0.094}, "rms_displacement_along_one_axis_at_0_K_Å": {"La": 0.033, "Si": 0.043, "O": 0.06}, "rms_displacement_by_axis_at_298_K_Å": {"La": {"a": 0.077, "b": 0.071, "c": 0.071}, "Si": {"a": 0.08, "b": 0.069, "c": 0.066}, "O": {"a": 0.1, "b": 0.089, "c": 0.091}}}, "structure": {"cell": {"a": 18.127, "b": 7.642, "c": 5.795}, "sites": [["La", "4c", 0.0095, 0.25, 0.0124], ["La", "4c", 0.2185, 0.25, 0.0275], ["La", "8d", 0.1053, 0.0085, 0.514], ["Si", "4c", 0.3082, 0.25, 0.4927], ["O", "4c", 0.1166, 0.25, 0.2592], ["O", "4c", 0.1246, 0.25, 0.7688], ["O", "4c", 0.3386, 0.25, 0.7605], ["O", "4c", 0.3764, 0.25, 0.3014], ["O", "8d", 0.0043, 0.5148, 0.26], ["O", "8d", 0.2409, 0.5747, 0.9328]], "relaxed_in": "r²SCAN", "starting_structure": "a guess, made by putting other elements into another crystal's structure, and relaxing or resizing it with learned potentials"}, "ground_state": {"method": "r²SCAN", "program": "dft", "energy_above_hull_meV_per_atom": 0, "magnetic_order": "none"}, "notes_on_the_results": {"notes": ["The zone's boundary is listed only where a wave doubles the cell. The softest mode there has 80% of its kinetic energy on La and 17% on O, and moves the atoms mostly along c."]}, "run_times": {"this_property": ["r²SCAN single point, 197 runs: from 38 s (52 atoms, 32 k-points) to 9.0 min (104 atoms, 16 k-points) on 16 vCPUs (AMD EPYC), summing to 5.6 h.", "r²SCAN DFPT permittivity and Born charges with their ground state (52 atoms, 12 k-points, further k-points of its own for the field's response): 57 s on 16 vCPUs (AMD EPYC).", "phonopy, phonon spectrum and thermal properties from given force constants (52 atoms): 10 s on 4 vCPUs (AMD EPYC).", "phonopy, phonon density of states from given force constants (52 atoms): 3 s on 4 vCPUs (AMD EPYC).", "phonopy, phonon dispersion from given force constants (52 atoms): 2 s on 4 vCPUs (AMD EPYC).", "Together these used 90 vCPU-hours."]}}